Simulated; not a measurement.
{"formula": "AlW4Se8", "space_group": "F-43m", "property": "band gap", "method": {"name": "HSE06, without phonons or spin–orbit coupling", "program": "dft", "known_error": "We have no test on such magnets, and in our tests on 44 magnetic insulators of 3d metals HSE06 missed the measured gap by 0.7 eV on average."}, "notes": ["The least direct gap is taken within one spin.", "HSE06 with spin–orbit coupling isn't set up here for magnets.", "Spin–orbit coupling, which is left out, may change this gap.", "An atomic sphere holds only a third to three quarters of a 4d or 5d ion's spin.", "The remaining notes are on the crystal's structure and ground state.", "r²SCAN can choose the wrong magnetic order, or give one to a crystal that really has none."], "caution": "Some of these results are doubtful; see the notes after them.", "values": {"band_gap_eV": 0.88, "gap_type": "between opposite spins", "valence_top_at": "X", "conduction_bottom_at": "L", "least_direct_gap_eV": 0.98, "least_direct_gap_at": "L", "band_gap_with_spin_orbit_eV": null, "sizes_of_the_largest_moments_within_atomic_spheres_μB": {"W": 0.18}}, "structure": {"cell": {"a": 10.236}, "sites": [["Al", "4a", 0, 0, 0], ["W", "16e", 0.4012, 0.4012, 0.4012], ["Se", "16e", 0.1357, 0.1357, 0.1357], ["Se", "16e", 0.6365, 0.6365, 0.6365]], "relaxed_in": "r²SCAN", "starting_structure": "a guess, made by putting other elements into a structure that a learned potential had relaxed, and scaling its cell"}, "ground_state": {"method": "r²SCAN", "program": "dft", "energy_above_hull_meV_per_atom": 79, "band_gap_eV": 0.37, "band_gap_with_spin_orbit_eV": 0.21, "magnetic_order": "ferromagnetic"}, "notes_on_the_results": {"notes": ["The valence top is in the majority spin, and the conduction bottom in the other.", "HSE06 can hold up moments and open a false gap in a compound of a 4d or 5d metal that is really a metal, as many ruthenates and molybdates are.", "The remaining notes are on the crystal's structure and ground state.", "A distortion to a lower symmetry strains the crystal by up to 1.3% and shifts atoms by up to 0.07 Å, which is averaged out in the structure that is given."]}, "run_times": {"this_property": ["HSE06 single point with band energies (13 atoms, 3×3×3 k-mesh, bands at 4 k-points, spin-polarised): 3.3 min on 16 vCPUs (Intel Xeon).", "PBEsol+U single point (13 atoms, 2×2×2 k-mesh, spin-polarised): 14 s on 4 vCPUs (Intel Xeon).", "HSE06 single point (13 atoms, 3×3×3 k-mesh, spin-polarised): 82 s on 16 vCPUs (Intel Xeon).", "Together these used 76 vCPU-minutes."]}}